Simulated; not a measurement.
{"material": "amorphous Si₆₇Al₂₅La₈ oxynitride with 11% N", "family": "silicate, aluminate and oxynitride glasses", "design": {"Al": 25, "Mg": 0, "Sr": 0, "La": 8, "Y": 0, "Sc": 0, "Ta": 0, "Ti": 0, "nitrogen": 11}, "nominal_atomic_percent": {"Si": 24.46, "Al": 9.13, "La": 2.92, "O": 56.51, "N": 6.98}, "method": "One small cell of this glass, which a learned potential quenched from the melt. r²SCAN in the DFT code relaxed the atoms without spin, in a cell whose volume the potential had set, and HSE06 was run on the result. A gap lies between a cell's highest filled and lowest empty levels at Γ, so tail and defect states count. The formation energy is from the elements' crystals and O₂ and N₂ molecules, with no correction. The quench is many orders of magnitude faster than any real melt's, and the glass has no hydrogen or pores, so a deposited film may be denser or lighter. This composition may crystallise, unmix or lose nitrogen when it is really melted.", "check_against_measurements": "None of these values has been checked against measurements.", "atoms_in_the_cell": {"Al": 7, "La": 3, "N": 6, "O": 46, "Si": 20}, "shows_crystalline_order": false, "formation_energy_ev_per_atom": -2.808, "r2scan_gap_ev": 3.423, "hse06_gap_ev": 5.022, "relaxation": {"converged": true, "steps": 8, "energy_change_ev": -0.133, "largest_force_left_ev_per_angstrom": 0.018}, "structure_from_the_learned_potential": {"cubic_cell_side_angstrom": 10.416, "positions_angstrom": {"Al": [[9.183, 9.905, 8.593], [1.018, 2.404, 5.055], [5.02, 8.252, 0.483], [1.902, 2.372, 1.367], [7.789, 7.073, 10.019], [5.137, 6.126, 8.655], [7.856, 5.969, 2.629]], "La": [[8.88, 0.141, 5.144], [0.72, 5.614, 2.768], [3.586, 8.336, 3.539]], "N": [[1.612, 5.545, 0.561], [6.811, 0.019, 4.024], [5.69, 2.649, 3.742], [9.713, 3.874, 10.265], [9.781, 5.557, 6.236], [8.127, 3.407, 7.784]], "O": [[4.883, 0.601, 2.295], [4.357, 0.523, 5.18], [8.202, 6.97, 1.256], [4.569, 4.62, 5.122], [6.699, 1.732, 6.053], [2.328, 5.378, 6.386], [0.532, 3.25, 2.122], [8.91, 6.697, 3.9], [1.878, 2.983, 10.157], [0.839, 4.734, 8.376], [7.391, 4.29, 5.336], [7.134, 4.144, 0.01], [1.483, 0.707, 1.542], [4.994, 9.628, 9.838], [3.246, 2.701, 2.394], [2.377, 9.367, 6.09], [6.326, 5.395, 3.257], [6.048, 6.849, 7.364], [3.515, 6.521, 9.138], [9.42, 10.414, 10.194], [1.856, 3.842, 4.445], [8.043, 8.442, 8.703], [2.758, 6.199, 3.937], [2.101, 1.641, 6.191], [1.14, 7.289, 7.504], [5.233, 4.372, 8.833], [4.42, 5.065, 0.743], [8.694, 1.94, 1.554], [1.557, 9.005, 3.092], [3.529, 7.49, 1.128], [8.05, 8.0, 6.11], [0.036, 8.159, 5.386], [5.576, 8.614, 2.169], [6.009, 7.089, 9.989], [8.432, 0.673, 7.53], [7.281, 10.25, 1.26], [0.102, 9.685, 7.492], [6.176, 1.367, 8.626], [9.748, 2.839, 5.596], [8.41, 5.868, 8.936], [0.592, 0.936, 4.104], [9.611, 10.073, 2.45], [5.319, 2.667, 0.833], [3.867, 0.398, 7.76], [8.865, 4.518, 2.426], [6.086, 9.472, 7.353]], "Si": [[5.265, 10.403, 8.473], [9.228, 7.01, 5.438], [0.804, 10.377, 2.766], [0.99, 8.651, 6.666], [4.769, 2.248, 2.308], [0.92, 5.715, 7.128], [8.347, 4.303, 9.296], [6.232, 10.088, 2.474], [3.146, 0.451, 6.327], [3.188, 6.103, 0.261], [6.025, 4.26, 4.369], [7.322, 1.877, 7.581], [5.83, 1.225, 4.746], [8.798, 0.356, 1.194], [5.479, 4.039, 10.403], [0.969, 4.31, 9.944], [9.444, 3.36, 1.449], [2.974, 4.928, 4.971], [7.001, 8.125, 7.391], [8.767, 4.035, 6.225]]}}, "structure_relaxed_by_dft": {"cubic_cell_side_angstrom": 10.416, "positions_angstrom": {"Al": [[9.189, 9.917, 8.61], [0.999, 2.408, 5.094], [5.023, 8.227, 0.45], [1.912, 2.375, 1.33], [7.822, 7.071, 10.032], [5.174, 6.119, 8.641], [7.852, 5.946, 2.622]], "La": [[8.845, 0.186, 5.174], [0.713, 5.647, 2.652], [3.623, 8.272, 3.505]], "N": [[1.618, 5.539, 0.482], [6.764, 0.016, 4.024], [5.655, 2.656, 3.756], [9.718, 3.87, 10.264], [9.743, 5.56, 6.253], [8.098, 3.424, 7.793]], "O": [[4.89, 0.612, 2.268], [4.326, 0.543, 5.212], [8.261, 6.945, 1.262], [4.544, 4.658, 5.12], [6.719, 1.703, 6.051], [2.295, 5.477, 6.342], [0.562, 3.3, 2.084], [8.846, 6.706, 3.919], [1.888, 2.957, 10.116], [0.858, 4.677, 8.326], [7.362, 4.29, 5.332], [7.151, 4.183, 0.036], [1.433, 0.732, 1.556], [5.018, 9.629, 9.844], [3.253, 2.697, 2.366], [2.364, 9.342, 6.134], [6.301, 5.39, 3.242], [6.081, 6.85, 7.346], [3.562, 6.555, 9.123], [9.47, 10.395, 10.218], [1.845, 3.827, 4.482], [8.052, 8.451, 8.726], [2.743, 6.158, 3.862], [2.067, 1.616, 6.226], [1.066, 7.292, 7.578], [5.265, 4.374, 8.822], [4.416, 5.052, 0.717], [8.764, 1.909, 1.592], [1.632, 9.066, 3.163], [3.541, 7.464, 1.13], [8.068, 8.041, 6.127], [0.068, 8.109, 5.376], [5.592, 8.618, 2.133], [6.044, 7.066, 9.995], [8.428, 0.697, 7.563], [7.322, 10.24, 1.272], [0.057, 9.688, 7.444], [6.158, 1.371, 8.628], [9.713, 2.846, 5.608], [8.436, 5.875, 8.936], [0.544, 0.951, 4.13], [9.637, 10.015, 2.479], [5.362, 2.68, 0.833], [3.853, 0.378, 7.788], [8.862, 4.495, 2.437], [6.091, 9.472, 7.362]], "Si": [[5.264, 10.399, 8.477], [9.214, 7.017, 5.441], [0.811, 10.399, 2.801], [0.974, 8.628, 6.679], [4.772, 2.257, 2.283], [0.894, 5.726, 7.137], [8.346, 4.317, 9.314], [6.233, 10.095, 2.448], [3.119, 0.436, 6.357], [3.199, 6.095, 0.225], [5.992, 4.269, 4.365], [7.304, 1.887, 7.598], [5.792, 1.226, 4.757], [8.85, 0.33, 1.223], [5.495, 4.05, 10.389], [0.976, 4.269, 9.903], [9.459, 3.353, 1.453], [2.94, 4.941, 4.954], [7.016, 8.134, 7.41], [8.733, 4.045, 6.234]]}}, "run_times": ["a learned potential's quench at 7 K/ps in LAMMPS, 4 melts to a run, 4 runs (400 atoms): 2,613 to 4,106 s each on 4 vCPUs (AMD EPYC).", "a learned potential's quench of 6 small cells in LAMMPS (82 atoms): 188 s on 4 vCPUs (AMD EPYC).", "r²SCAN relaxation, 6 runs (77 to 82 atoms): 41 to 92 s each on 16 vCPUs (Intel Xeon).", "r²SCAN single point, 6 runs (77 to 82 atoms): 8 to 21 s each on 16 vCPUs (Intel Xeon).", "HSE06 single point, 6 runs (77 to 82 atoms): 20 to 44 s each on 16 vCPUs (Intel Xeon)."]}